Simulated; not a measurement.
{"formula": "CsBa2At5", "space_group": "Immm", "property": "Bader charges", "method": {"name": "r²SCAN+rVV10, with Bader's analysis of the density", "program": "our DFT code", "known_error": "In our tests on over 100 crystals, our DFT code's and VASP's mean charges of an element differed by 0.01 e in the median, and by about 0.3 e at most, in perchlorates, where our DFT code's match a calculation with all the electrons."}, "notes": ["A Bader charge is not an oxidation state: in a salt it's usually smaller, and in an alloy it also counts how the atoms share the space.", "Our own script averages the atoms' charges, and gives any maximum of the density on a bond between two like atoms of a non-metal or metalloid to those atoms.", "The values leave out spin–orbit coupling.", "The remaining notes are on the crystal's structure and ground state.", "Nearly all the compounds of At from which the hull is built are copies of like elements' compounds, so a missing competing phase is likelier than usual.", "Spin–orbit coupling, left out unless a result names it, is strong in At. In our r²SCAN tests it raised four astatides' formation energies by 0.2 eV per At atom, lowered KAtF₄'s by as much, and narrowed the astatides' gaps by up to 0.9 eV.", "The gap in r²SCAN+rVV10 is typically 20 to 30% too narrow, by our tests.", "With spin–orbit coupling a gap in r²SCAN+rVV10 is usually too narrow, so it needn't be nearer the real one than the gap without."], "structure": {"cell": {"a": 5.164, "b": 8.822, "c": 18.055}, "sites": [["Cs", "2a", 0, 0, 0], ["Ba", "4j", 0.5, 0, 0.3101], ["At", "2d", 0.5, 0, 0.5], ["At", "8l", 0, 0.2673, 0.3534]], "relaxed_in": "r²SCAN+rVV10", "starting_structure": "a guess, made by putting other elements into another crystal's structure, with its cell estimated from like compounds, by learned potentials and a fit to DFT's volumes"}, "values": {"mean_charges_e": {"Cs": 0.84, "Ba": 1.45, "At": -0.75}, "mean_basin_volumes_Å3": {"Cs": 44.8, "Ba": 29.7, "At": 60.2}}, "ground_state": {"method": "r²SCAN+rVV10", "program": "our DFT code", "energy_above_hull_meV_per_atom": 36, "magnetic_order": "none"}, "run_times": {"this_property": ["Our DFT code, r²SCAN+rVV10 single point with Bader charges (8 atoms, 120 k-points): 64 s on 4 vCPUs (Intel Xeon)."]}}